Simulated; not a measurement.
{"formula": "As2OS2", "space_group": "P-1", "property": "Bader charges", "method": {"name": "r²SCAN+rVV10, with Bader's analysis of the density", "program": "our DFT code", "known_error": "In our tests on over 100 crystals, our DFT code's and VASP's mean charges of an element differed by 0.01 e in the median, and by about 0.3 e at most, in perchlorates, where our DFT code's match a calculation with all the electrons."}, "notes": ["Sites are numbered by element in the order of the structure's list, and are given only where an element's atoms differ by 0.05 e or more.", "A Bader charge is not an oxidation state: in a salt it's usually smaller, and in an alloy it also counts how the atoms share the space.", "Our own script averages the atoms' charges, and gives any maximum of the density on a bond between two like atoms of a non-metal or metalloid to those atoms.", "The remaining notes are on the crystal's structure and ground state.", "The gap in r²SCAN+rVV10 is typically 20 to 30% too narrow, by our tests."], "caution": "The crystal's structure or ground state is in some doubt; see the notes after the results.", "values": {"mean_charges_e": {"As": 1.22, "O": -1.19, "S": -0.62}, "charges_of_unlike_sites_e": {"As1": 1.54, "As2": 1.53, "As3": 0.92, "As4": 0.88}, "mean_basin_volumes_Å3": {"As": 17.8, "O": 12.9, "S": 25.9}}, "structure": {"cell": {"a": 5.539, "b": 7.959, "c": 10.449, "alpha": 101.62, "beta": 102.68, "gamma": 110.43}, "sites": [["As", "2i", -0.0014, 0.323, 0.3833], ["As", "2i", 0.0592, 0.19, 0.6216], ["As", "2i", 0.3194, 0.3422, 0.0603], ["As", "2i", 0.4062, 0.8884, 0.1657], ["O", "2i", 0.0005, 0.1105, 0.4365], ["O", "2i", 0.0811, 0.4129, 0.5688], ["S", "2i", 0.2204, 0.0549, 0.9041], ["S", "2i", 0.233, 0.5153, 0.9117], ["S", "2i", 0.4722, 0.8116, 0.7017], ["S", "2i", 0.4806, 0.7221, 0.3133]], "relaxed_in": "r²SCAN+rVV10", "starting_structure": "a guess, made by putting other elements into another crystal's structure, and relaxing or resizing it with learned potentials"}, "ground_state": {"method": "r²SCAN+rVV10", "program": "our DFT code", "energy_above_hull_meV_per_atom": 66, "magnetic_order": "none"}, "notes_on_the_results": {"notes": ["The remaining notes are on the crystal's structure and ground state.", "Learned potentials relaxed some other structures of this formula and put them higher, and DFT didn't calculate them, so one may still be lower."]}, "run_times": {"this_property": ["Our DFT code, r²SCAN+rVV10 single point with Bader charges (20 atoms, 120 k-points): 25 s on 16 vCPUs (AMD EPYC)."]}}